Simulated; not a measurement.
{"series": "Ordered monolayers: R–SO₃H → RSO₃* + ½ H₂; bare Ir(111); 4.49 molecules per nm²", "what_changes": "the tail", "about": "These values are gathered from the members' own records, and the series may have further members that aren't given here. A pair of members is compared in the methods that have both. The methods disagree on it if two put it in opposite orders, each by more than any stated margin, and it's otherwise too close to tell if one is within that margin. Signs are counted likewise. A percentage is null where the mean size is within the margin. Agreement between methods doesn't show that they're right.", "quantities": [{"quantity": "the energy of the equation, per molecule, in eV"}, {"quantity": "the change of work function, in eV", "methods_and_checks": ["Plane-wave PAW DFT in VASP 6.6.1, at 0 K with no vibrations. rev-vdW-DF2 relaxed the structures, and r²SCAN+rVV10, optB88-vdW and BEEF-vdW are single points on those. These calculations missed our marks against measured monolayers, as their changes of work function are off by 69 to 87%, mostly too negative, and their energies are unchecked. A second, harder search of 55 random layers found a packing over 0.1 eV lower for 3 of them, by up to 0.3 eV (16%). It moved their changes of work function, which depend strongly on the packing, by about 0.14 eV (12%) on average, and by up to 1.6 eV."], "members": [{"member": "R = butyl", "rev-vdW-DF2": -1.7, "r²SCAN+rVV10": -1.64, "optB88-vdW": -1.64, "BEEF-vdW": -1.5}, {"member": "R = phenyl", "rev-vdW-DF2": -3.36, "r²SCAN+rVV10": -3.4, "optB88-vdW": -3.31, "BEEF-vdW": -3.17}, {"member": "R = octyl", "rev-vdW-DF2": -1.98, "r²SCAN+rVV10": -1.94, "optB88-vdW": -1.92, "BEEF-vdW": -1.78}, {"member": "R = dodecyl", "rev-vdW-DF2": -1.99, "r²SCAN+rVV10": -1.96, "optB88-vdW": -1.93, "BEEF-vdW": -1.8}, {"member": "R = octadecyl", "rev-vdW-DF2": -1.99, "r²SCAN+rVV10": -1.95, "optB88-vdW": -1.93, "BEEF-vdW": -1.79}], "agreement": {"margin": 0.3, "all methods": {"on_each_member's_sign": {"agree": 5, "disagree": 0}, "on_each_pair's_order": {"agree": 4, "disagree": 0, "too_close_to_tell": 6}}, "r²SCAN+rVV10 against rev-vdW-DF2": {"on_each_member's_sign": {"agree": 5, "disagree": 0}, "on_each_pair's_order": {"agree": 4, "disagree": 0, "too_close_to_tell": 6}, "mean_difference": 0.026, "mean_absolute_difference_as_percent_of_the_mean_size": 1.9, "mean_absolute_difference_in_changes_between_members_as_percent_of_their_mean_size": 6.3}, "optB88-vdW against rev-vdW-DF2": {"on_each_member's_sign": {"agree": 5, "disagree": 0}, "on_each_pair's_order": {"agree": 4, "disagree": 0, "too_close_to_tell": 6}, "mean_difference": 0.058, "mean_absolute_difference_as_percent_of_the_mean_size": 2.6, "mean_absolute_difference_in_changes_between_members_as_percent_of_their_mean_size": 0.6}, "BEEF-vdW against rev-vdW-DF2": {"on_each_member's_sign": {"agree": 5, "disagree": 0}, "on_each_pair's_order": {"agree": 4, "disagree": 0, "too_close_to_tell": 6}, "mean_difference": 0.196, "mean_absolute_difference_as_percent_of_the_mean_size": 8.9, "mean_absolute_difference_in_changes_between_members_as_percent_of_their_mean_size": 0.9}}}]}